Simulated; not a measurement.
{"reaction": "Cu(iPr-amd) + AlI3 → CuI + Al(iPr-amd)I2", "what": "Exchange of ligands in the gas: iPr-amd on Cu changes places with I on the Al of AlI3.", "abbreviations": {"iPr-amd": "N,N'-diisopropylacetamidinate, C8H17N2"}, "about": "One reaction of two uncharged molecules in the gas. The first is a precursor for atomic layer or chemical vapour deposition, a fragment of one or the product of its earlier exchanges, and the other a co-reactant, etchant, by-product or radical that it may meet. Such reactions run where doses overlap, and are only analogues of those on a surface. The reaction was listed by rule, so the same pair may react faster in another way, and its molecules may never have been made. Each is taken as a monomer, though some, such as BH3 and many of Al's, dimerise. Formulas show which atoms are joined, and no multiple bonds.", "method": {"program": "PySCF 2.15.1, in Gaussian basis sets with density fitting. Elements beyond Kr have scalar-relativistic core potentials, and lighter ones no relativity.", "search": "The learned potential OrbMol-v2 searched each molecule's shapes, conformers and spins. It sought the path from random guesses with the bonds half made, and by drawing the free molecules together, and followed each saddle down on both sides. Isomers of one complex are taken to interconvert freely.", "structures": "The lowest few forms of each molecule and the lowest path's saddles were relaxed in ωB97X-D3(BJ), in def2-TZVP with def2-SVP on C and H. So were that path's intermediates, and the reactants' complex and the deepest one where the potential binds them by over 34 kJ/mol, in one whole spin. That functional also gave the harmonic vibrations (by finite differences), the dipoles, the Mayer bond orders and the Hirshfeld charges, whose free atoms are spherical, spin-restricted Hartree–Fock ones.", "energies": "Single points on those structures in def2-TZVPD, with no counterpoise correction. ωB97M-V is the main method, and each molecule has the spin that is lowest in it. Open shells are unrestricted, and so is a singlet saddle, pair's complex or molecule with a partly filled d shell, where ωB97X-D3(BJ) finds that lower. Those states were tested for stability only in that functional, from which the others start. The d⁰ molecules of Cr, Ru and Os were tested too, unless a doubt says otherwise, but are taken as open shells only where all four functionals prefer that by 8 kJ/mol or more, since exact exchange favours it. Other singlet molecules are restricted and untested. r²SCAN has no exact exchange, and usually puts barriers too low. Spin–orbit coupling is left out, but for the levels of free O, OH and halogen atoms, which are from separate first-order PBE0 runs in our DFT code.", "thermal_terms": "Ideal gases at 1 bar, of rigid rotors with unscaled harmonic vibrations, each in one conformer. The entropy of modes under about 100 cm⁻¹ is damped by Grimme's formula. All the methods share these terms.", "rates": "Transition-state theory from the free reactants over each saddle, with Eckart's tunnelling. That is in series with their meeting, as hard spheres 5 Å across, and with the products' parting, by detailed balance with such a meeting (or for a single product, with its falling apart at kT/h). They're forward rates, in the limit of high pressure, with any complex in a steady state. An error of 10 kJ/mol changes one eightfold at 300 °C. The shared entropies' error can be tenfold too, and isn't in the spread."}, "known_errors": ["Against measurements on small molecules, ωB97M-V missed three of our five marks. Its reaction enthalpies are off by 7 kJ/mol on average (8%) in 27 cases with no transition metal, which passed, and by 20 (24%) in 14 with one, which missed. Its 16 rates of abstraction are off threefold on average, which passed. Its 12 other rates are off twentyfold, and their changes between like cases by 106%, which missed. The worst are its only two of transition metals: Ti(NMe2)4 with NH3 is ten million times too slow, for no known reason, and Fe(CO)4 with H2, which changes spin, 20,000 times too fast. Its 20 activation energies are off by 7 kJ/mol (42%), which missed. In that order CCSD(T), which lacks that Ti case, is off by 6%, 16%, elevenfold, eightfold and 21%. Four more cases have no calculated rate. Nearly all the rates are of silanes and germanes, and none is of Mo, W, Ru, Rh or Ir, nor of an exchange between centres, a silylation, an addition to an oxo or a transfer of O.", "In 47 random cases with a rate, most of them small, a separate search from other random starts gave one over ten times higher in 1 (2%), by 300,000 times, and over ten times lower in 2.", "DFT refines only the potential's lowest saddle for a stage, unless that fails. "], "molecules": {"Cu(iPr-amd)": {"spin": "singlet", "reacting_bonds": ["Cu–N 2.02 Å, order 0.49; summed over that group's 2 donor atoms, 0.97"], "charges_e": ["Cu +0.36"], "dipole_D": 0.46, "symmetry_number": 2}, "AlI3": {"spin": "singlet", "reacting_bonds": ["Al–I 2.43 Å, order 1.29"], "charges_e": ["Al +0.35"], "dipole_D": 0.01, "symmetry_number": 6}, "CuI": {"spin": "singlet", "reacting_bonds": ["Cu–I 2.37 Å, order 1.04"], "charges_e": ["Cu +0.36"], "dipole_D": 5.15, "symmetry_number": 1}, "Al(iPr-amd)I2": {"spin": "singlet", "reacting_bonds": ["Al–N 1.89 Å, order 0.78; summed over that group's 2 donor atoms, 1.54"], "charges_e": ["Al +0.36"], "dipole_D": 6.61, "symmetry_number": 2}}, "reaction_enthalpy_at_298_K_kJ_mol": {"ωB97M-V": -203.2, "PW6B95-D3(BJ)": -200.1, "PBE0-D3(BJ)": -200.3, "r²SCAN-D4": -187.2, "range": "16.0 kJ/mol, 8% of their mean size", "signs": "agree"}, "of_which_zero_point_kJ_mol": 5.0, "reaction_entropy_at_298_K_J_mol_K": -24.2, "ωB97M-V_reaction_free_energy_at_1_bar_kJ_mol": {"100 °C": -193.7, "200 °C": -190.7, "300 °C": -187.6, "400 °C": -184.4}, "paths": [{"whole_spin": "singlet", "tries": 88, "path": "The lowest found. A lower one may exist.", "stages": [{"no_saddle_in_DFT": "On the potential the free reactants can fall together into the products' complex with no barrier. ωB97X-D3(BJ) single points at 22 places on that approach, from +5 to -379 kJ/mol over those molecules in their lowest spins, rise by 5 kJ/mol, so there may be a barrier of up to about that, but a search from their top found no saddle of this reaction."}], "lowest_complexes_found": [{"what": "the products' complex", "enthalpy_over_the_free_reactants_at_298_K_kJ_mol": {"ωB97M-V": -352.2, "PW6B95-D3(BJ)": -358.1, "PBE0-D3(BJ)": -354.0, "r²SCAN-D4": -351.7, "range": "6.4 kJ/mol, 2% of their mean size", "signs": "agree"}, "entropy_at_298_K_J_mol_K": -185.6, "parting": ["Cu–N 2.84 Å, order 0.00", "Al–I 4.96 Å, order 0.00"], "forming": ["Cu–I 2.41 Å, order 0.95", "Al–N 1.87 Å, order 0.83; summed over that group's 2 donor atoms, 1.64"], "other_bonds_between_the_two": ["Cu–I 2.48 Å, order 0.68", "C–Al 2.29 Å, order 0.14"], "charge_on_the_first_reactants_atoms_e": 0.28}]}], "rates": {"no_saddle": "The methods enter only by the reaction's free energy, so their agreement says nothing of the rate's error.", "°C": [100, 200, 300, 400], "log10_rate_constant_cm3_per_molecule_and_s": {"hard spheres": [-9.7, -9.7, -9.6, -9.6]}, "ωB97M-V_log10_chance_per_collision": [0.0, 0.0, 0.0, 0.0], "ωB97M-V_limited_at_300_°C_by": "the reactants' meeting, so this is only a ceiling, and the need to line up can make the real rate far lower"}, "doubts": ["Some of these results are doubtful; see the notes after them."], "notes_on_the_results": {"doubts": ["A stage of the singlet path has no saddle in DFT, and its rate takes that stage to be no bottleneck.", "At 100 °C and 1 bar a complex's free energy in ωB97M-V is 88 kJ/mol under both the free reactants' and the products'. So once collisions have cooled it the pair can be held there, and the products may come far more slowly than this rate, which counts only free reactants."]}, "run_times": ["search over shapes, conformers and spins, with the learned potential OrbMol-v2, 2 runs (28 to 30 atoms): 116 to 148 s each on 16 vCPUs (AMD EPYC).", "ωB97X-D3(BJ) relaxations and vibrations, and single points in four functionals, in PySCF, 3 runs (2 to 30 atoms): 67 to 5,573 s each on 16 vCPUs (AMD EPYC).", "search over shapes, conformers and spins, with the learned potential OrbMol-v2, 2 runs (2 to 4 atoms): 12 to 13 s each on 4 vCPUs (AMD EPYC).", "ωB97X-D3(BJ) relaxations and vibrations, and single points in four functionals, in PySCF (4 atoms): 127 s on 8 vCPUs (AMD EPYC).", "search for a reaction's path, with the learned potential OrbMol-v2 (32 atoms): 1,016 s on 16 vCPUs (Intel Xeon).", "ωB97X-D3(BJ) single points along a path, and a saddle search from its top, in PySCF (32 atoms): 22,166 s on 32 vCPUs (AMD EPYC).", "ωB97X-D3(BJ) relaxation of a complex, its vibrations, and single points in four functionals, in PySCF (32 atoms): 6,273 s on 32 vCPUs (Intel Xeon)."]}